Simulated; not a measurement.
{"material": "P-6m2 MoP(10-11) on Pmn2₁ Cu₂CdSiSe₄(110)", "family": "metals on semiconductors and insulators", "design": {"substrate": "Cu2CdSiSe4", "film": "MoP", "fit": 1}, "method": "One abrupt interface between two stoichiometric slabs in vacuum, at 0 K, with the film strained to the substrate. Indices are on the axes of each space group's standard setting. Each crystal was relaxed beforehand in r²SCAN+rVV10 in VASP. The learned potential PET-MAD ranked its faces and endings, and with D3 chose the arrangement, and but for magnetic metals and some other magnets set the film's thinning and inner displacements and each slab's far face, which DFT holds as they are. r²SCAN+rVV10 in our DFT code (PAW, 480 eV, dipole correction) relaxed up to 6 Å on each side of the interface, and the same atoms of each slab alone, for up to three pairs of endings. The values are those of the pair with the highest work of separation less the cost of its two cuts, which is the potential's less what the bare slabs gain in DFT. Band edges are those of the unstrained bulk crystals in HSE06, plus any spin–orbit shift from r²SCAN in VASP, lined up by the atoms' potentials in each slab's middle, and followed to the interface along any field there.", "check_against_measurements": {"summary": "The barriers were compared with published measurements on 249 pairs, whatever face was measured and with a pair's two barriers related by its measured gap, and were 0.45 eV off for electrons and 0.53 for holes (root mean square), with the largest misses on wide gaps. Their differences between two substrates under one metal beat predicting none, though for electrons only narrowly without the gaps of over 5 eV, but those between two metals on one substrate didn't: they were 0.44 eV off against 0.38, though 70% of those measured at 0.2 eV or more had the right sign. The works were compared with those of 62 pairs, mostly from liquid drops on ceramics or glass and then raised by 28% (the median by which the solid metals' calculated surface energies exceed their liquids' measured surface tensions), and were 0.76 J/m² too high on average, most of all on nitrides, SiC and diamond, and their differences were worse than predicting none (1.04 against 0.54 J/m²). The dipole is unchecked. Where two metals' barriers were calculated to differ by 0.65 eV or more, the measured difference was typically a third of that, so a ranking of metals is the calculation's, and may not hold in real contacts. The 25 electron barriers that were calculated at 0.6 eV or less, with 1.5 eV or more for holes, were 0.5 eV too low on average. About a fifth of the library was added after this comparison: most of its magnets, ordered alloys and semimetals, every crystal of over 24 atoms, and those with Pr, Nd or a noble gas. Eleven electron barriers with those metals, seven of them Cr's, were then 0.77 eV off, or 0.43 without Cr on BN, which was 2.2 eV too low. Three more were stopped unfinished.", "properties": {"electron barrier": {"bar": "missed, with an error in a change of substrate of 0.63 eV, against a bar of 0.40 and 1.31 for predicting no change", "least_change_taken_as_resolved": "0.65 eV"}, "hole barrier": {"bar": "missed, with an error in a change of substrate of 0.80 eV, against a bar of 0.40 and 1.71 for predicting no change", "least_change_taken_as_resolved": "0.8 eV"}}, "failed": {"a barrier's change between two metals on one substrate": "an error of 0.44 eV, against a bar of 0.40 and 0.38 for predicting no change", "work of separation": "an error in a change of 1.04 J/m², against a bar of 0.45 and 0.54 for predicting no change"}}, "known_limit": "Against measurements of liquid metals on crystals with a gap, this method's works of separation did worse than predicting no change. They are those of ideal, clean faces, and can be many times the measured ones, above all on diamond, SiC and nitrides.", "warnings": ["Nothing tests how far the two crystals would react in time, or whether this interface could be grown. Other faces, endings or oxygen contents can give very different values."], "caution": "Some of these results are doubtful; see the notes after them.", "substrate": {"formula": "Cu2CdSiSe4", "space_group": "Pmn2_1", "lattice_lengths_A": [7.989, 6.775, 6.556], "face": "(110)", "cells_in_the_ending": 1, "outer_planes_before_relaxing": "CdSe, CuSe at 0.4 Å, CuSe at 1.3 Å, SiSe at 1.8 Å", "on_the_relaxed_bare_face": "each element's outermost atom lies at a depth of 0.0 Å for Se, 0.8 Å for Cd, 1.0 Å for Cu and 1.7 Å for Si", "hse06_gap_eV": 1.57, "r2scan_rvv10_gap_without_spin_orbit_coupling_eV": 0.8, "spin_orbit_coupling_included": true, "bare_ionisation_energy_eV": 5.45, "bare_electron_affinity_eV": 3.88}, "film": {"formula": "MoP", "space_group": "P-6m2", "lattice_lengths_A": [3.229, 3.229, 3.18], "face": "(10-11)", "cells_in_the_ending": 1, "outer_planes_before_relaxing": "Mo, P at 0.4 Å, Mo at 2.1 Å, P at 2.5 Å", "on_the_relaxed_bare_face": "each element's outermost atom lies at a depth of 0.0 Å for Mo and 0.1 Å for P", "note": "The lattice lengths are the unstrained crystal's, and the bare levels the strained film's.", "bare_work_function_eV": 4.21}, "fit": "5 cells of MoP(10-11) on 1 of Cu₂CdSiSe₄(110), with [1-10-1] along [001], in 68.7 Å² and 140 atoms; the film is strained by +4.1% and −3.5% in the plane and +0.1% along its normal", "values": {"electron_barrier_eV": 0.28, "hole_barrier_eV": 1.3, "work_of_separation_J_per_m2": 1.42, "shortest_distance_across_A": 2.33, "interface_dipole_eV": 0.06}, "standard_errors": {}, "definitions": {"electron_barrier_eV": "The substrate's conduction edge less the Fermi level.", "hole_barrier_eV": "The Fermi level less the substrate's valence edge.", "work_of_separation_J_per_m2": "The energy to part the interface into two relaxed slabs, with the film still strained.", "shortest_distance_across_A": "The shortest distance between an atom of the substrate and one of the film.", "interface_dipole_eV": "How far joining raises the film's levels against the substrate's, from where a common vacuum level puts them."}, "search": ["the learned potential PET-MAD, with D3's dispersion, relaxed 32 placings, and has a work of separation of 1.59 J/m² for this one", "Cu₂CdSiSe₄ ends, before relaxing and in one cell of its face, in CdSe, CuSe at 0.4 Å, CuSe at 1.3 Å, SiSe at 1.8 Å", "MoP ends, before relaxing and in one cell of its face, in Mo, P at 0.4 Å, Mo at 2.1 Å, P at 2.5 Å"], "other_endings": [], "bonding": "shortest distance across 2.33 Å (P–Cu, the film's atom first); contacts within 1.17 times their covalent radii and 0.7 Å of both atoms' shortest: P–Cu 4.4 per nm² at 2.33–2.40 Å, Mo–Se 8.7 per nm² at 2.59–3.09 Å, Mo–Cu 7.3 per nm² at 2.68–2.85 Å, P–Cd 1.5 per nm² at 2.81 Å, Mo–Cd 1.5 per nm² at 2.82 Å", "structure": {"cell_A": [[6.556, 0.0, 0.0], [0.0, 10.475, 0.0], [0.0, 0.0, 50.4]], "symbols": "Cd Se Cu Se Cu Se Si Se Se Si Se Cu Se Cu Se Cd Cd Se Cu Se Cu Se Si Se Se Si Se Cu Se Cu Se Cd Cd Se Cu Se Cu Se Si Se Se Si Se Cu Se Cu Se Cd Cd Se Cu Se Cu Se Si Se Se Si Se Cu Se Cu Se Cd Cd Se Cu Se Cu Se Si Se Se Si Se Cu Se Cu Se Cd P Mo P Mo P Mo P Mo P Mo P Mo P Mo P Mo P Mo P Mo P Mo P Mo P Mo P Mo P Mo P Mo P Mo P Mo P Mo P Mo P Mo P Mo P Mo P Mo P Mo P Mo P Mo P Mo P Mo P Mo", "substrate_atoms": 80, "positions_from_the_learned_potential_A": [[0.27, 10.16, 7.53], [2.7, 9.76, 6.72], [3.42, 1.25, 7.78], [5.62, 1.95, 7.25], [0.37, 6.19, 8.64], [2.52, 6.28, 7.84], [3.23, 8.33, 8.42], [5.54, 8.14, 8.53], [2.19, 2.75, 9.09], [6.46, 2.56, 9.27], [5.54, 4.61, 9.65], [3.09, 4.92, 9.69], [2.4, 9.07, 10.46], [6.55, 9.3, 10.39], [5.9, 1.08, 10.94], [3.24, 1.1, 10.91], [6.53, 5.53, 11.93], [2.63, 5.51, 11.94], [3.28, 7.8, 12.33], [5.67, 8.02, 12.35], [0.0, 1.91, 13.09], [2.39, 1.97, 13.31], [3.23, 4.08, 13.63], [5.52, 3.95, 13.78], [2.24, 8.82, 14.23], [6.5, 8.69, 14.38], [5.67, 0.32, 14.7], [3.28, 0.38, 14.92], [2.39, 4.74, 15.66], [0.0, 4.97, 15.69], [5.9, 7.25, 16.07], [3.25, 7.24, 16.09], [6.53, 1.15, 17.09], [2.63, 1.13, 17.11], [3.28, 3.42, 17.49], [5.67, 3.64, 17.51], [0.0, 8.0, 18.26], [2.39, 8.06, 18.48], [3.23, 10.18, 18.8], [5.52, 10.05, 18.95], [2.24, 4.43, 19.39], [6.5, 4.3, 19.55], [5.67, 6.42, 19.87], [3.28, 6.48, 20.09], [2.39, 0.36, 20.83], [0.0, 0.59, 20.85], [5.9, 2.87, 21.24], [3.25, 2.86, 21.25], [6.53, 7.24, 22.26], [2.63, 7.23, 22.28], [3.28, 9.51, 22.66], [5.67, 9.73, 22.68], [0.0, 3.62, 23.43], [2.39, 3.68, 23.64], [3.23, 5.79, 23.97], [5.52, 5.66, 24.12], [2.24, 0.05, 24.56], [6.5, 10.4, 24.71], [5.67, 2.04, 25.03], [3.28, 2.09, 25.25], [2.39, 6.46, 26.0], [0.0, 6.68, 26.02], [5.92, 8.96, 26.4], [3.31, 8.9, 26.31], [6.45, 2.96, 27.41], [2.56, 2.91, 27.39], [3.19, 5.21, 28.01], [5.6, 5.47, 27.84], [0.0, 9.71, 28.6], [2.39, 9.63, 28.72], [3.14, 1.28, 28.9], [5.41, 1.25, 29.18], [2.11, 6.55, 29.9], [6.44, 6.11, 29.89], [5.65, 8.25, 30.3], [3.57, 9.32, 30.91], [2.0, 1.87, 30.81], [5.23, 0.8, 31.55], [5.79, 4.16, 30.98], [3.06, 4.21, 30.56], [3.57, 3.82, 43.68], [2.03, 2.01, 43.16], [3.73, 1.44, 41.55], [3.53, 3.83, 41.16], [5.23, 3.24, 39.45], [3.71, 1.43, 39.08], [2.78, 2.93, 37.36], [5.2, 3.21, 37.01], [2.93, 0.55, 35.27], [2.74, 2.95, 34.92], [4.45, 2.37, 33.15], [0.32, 2.69, 32.88], [0.95, 5.91, 43.68], [5.96, 4.1, 43.16], [1.11, 3.53, 41.55], [0.91, 5.92, 41.16], [2.6, 5.33, 39.45], [1.08, 3.52, 39.08], [0.16, 5.03, 37.36], [2.56, 5.32, 37.01], [0.33, 2.63, 35.27], [0.16, 5.01, 34.93], [1.93, 4.5, 33.15], [4.34, 4.76, 33.02], [2.26, 10.1, 43.68], [0.71, 8.29, 43.16], [2.42, 7.72, 41.55], [2.22, 10.11, 41.16], [3.92, 9.52, 39.45], [2.4, 7.71, 39.08], [1.46, 9.21, 37.34], [3.87, 9.51, 36.99], [1.66, 6.83, 35.27], [1.42, 9.21, 34.87], [3.11, 8.67, 33.06], [5.52, 8.92, 32.84], [4.88, 8.01, 43.68], [3.34, 6.2, 43.16], [5.05, 5.63, 41.55], [4.84, 8.02, 41.16], [6.54, 7.43, 39.45], [5.02, 5.62, 39.08], [4.09, 7.13, 37.35], [6.5, 7.41, 36.98], [4.29, 4.74, 35.35], [4.05, 7.11, 34.89], [5.86, 6.6, 33.19], [1.66, 6.83, 32.9], [6.19, 1.72, 43.68], [4.65, 10.39, 43.16], [6.36, 9.82, 41.55], [6.16, 1.73, 41.16], [1.29, 1.14, 39.45], [6.33, 9.81, 39.08], [5.4, 0.83, 37.34], [1.25, 1.13, 37.0], [5.56, 8.92, 35.27], [5.36, 0.82, 34.89], [0.48, 0.25, 33.01], [2.87, 0.59, 32.88]], "relaxed_positions_A": [[0.27, 10.16, 7.53], [2.7, 9.76, 6.72], [3.42, 1.25, 7.78], [5.62, 1.95, 7.25], [0.37, 6.19, 8.64], [2.52, 6.28, 7.84], [3.23, 8.33, 8.42], [5.54, 8.14, 8.53], [2.19, 2.75, 9.09], [6.46, 2.56, 9.27], [5.54, 4.61, 9.65], [3.09, 4.92, 9.69], [2.4, 9.07, 10.46], [6.55, 9.3, 10.39], [5.9, 1.08, 10.94], [3.24, 1.1, 10.91], [6.53, 5.53, 11.93], [2.63, 5.51, 11.94], [3.28, 7.8, 12.33], [5.67, 8.02, 12.35], [0.0, 1.91, 13.09], [2.39, 1.97, 13.31], [3.23, 4.08, 13.63], [5.52, 3.95, 13.78], [2.24, 8.82, 14.23], [6.5, 8.69, 14.38], [5.67, 0.32, 14.7], [3.28, 0.38, 14.92], [2.39, 4.74, 15.66], [0.0, 4.97, 15.69], [5.9, 7.25, 16.07], [3.25, 7.24, 16.09], [6.53, 1.15, 17.09], [2.63, 1.13, 17.11], [3.28, 3.42, 17.49], [5.67, 3.64, 17.51], [0.0, 8.0, 18.26], [2.39, 8.06, 18.48], [3.23, 10.18, 18.8], [5.52, 10.05, 18.95], [2.24, 4.43, 19.39], [6.5, 4.3, 19.55], [5.67, 6.42, 19.87], [3.28, 6.48, 20.09], [2.39, 0.36, 20.83], [0.0, 0.59, 20.85], [5.9, 2.87, 21.24], [3.25, 2.86, 21.25], [6.53, 7.24, 22.26], [2.63, 7.23, 22.28], [3.28, 9.51, 22.66], [5.67, 9.73, 22.68], [0.0, 3.62, 23.43], [2.39, 3.68, 23.64], [3.23, 5.79, 23.97], [5.52, 5.66, 24.12], [2.24, 0.05, 24.56], [6.5, 10.4, 24.71], [5.67, 2.04, 25.03], [3.28, 2.09, 25.25], [2.39, 6.46, 26.0], [0.0, 6.68, 26.02], [5.92, 8.96, 26.38], [3.3, 8.9, 26.34], [6.42, 2.99, 27.45], [2.54, 2.93, 27.37], [3.21, 5.21, 28.0], [5.61, 5.49, 27.86], [-0.01, 9.7, 28.58], [2.38, 9.61, 28.72], [3.12, 1.27, 28.87], [5.39, 1.24, 29.15], [2.14, 6.54, 29.85], [6.48, 6.11, 29.96], [5.65, 8.26, 30.3], [3.57, 9.34, 30.94], [1.96, 1.81, 30.8], [5.24, 0.81, 31.56], [5.8, 4.12, 31.0], [3.07, 4.17, 30.59], [3.6, 3.84, 43.71], [2.06, 2.04, 43.19], [3.77, 1.46, 41.58], [3.57, 3.85, 41.2], [5.26, 3.26, 39.48], [3.74, 1.46, 39.12], [2.8, 2.95, 37.4], [5.22, 3.23, 37.04], [2.96, 0.57, 35.31], [2.75, 2.96, 34.95], [4.46, 2.37, 33.14], [0.33, 2.71, 32.92], [0.98, 5.94, 43.71], [5.99, 4.13, 43.19], [1.15, 3.56, 41.58], [0.94, 5.95, 41.2], [2.64, 5.36, 39.48], [1.12, 3.55, 39.12], [0.19, 5.04, 37.4], [2.6, 5.34, 37.03], [0.35, 2.65, 35.32], [0.19, 5.02, 34.95], [1.96, 4.5, 33.14], [4.35, 4.78, 33.03], [2.29, 10.13, 43.71], [0.75, 8.32, 43.19], [2.46, 7.75, 41.58], [2.26, 10.14, 41.2], [3.95, 9.55, 39.48], [2.43, 7.74, 39.12], [1.49, 9.23, 37.38], [3.9, 9.53, 37.02], [1.7, 6.84, 35.3], [1.44, 9.22, 34.91], [3.18, 8.69, 33.15], [5.55, 8.91, 32.85], [4.91, 8.03, 43.71], [3.37, 6.23, 43.19], [5.08, 5.65, 41.58], [4.88, 8.04, 41.2], [6.57, 7.45, 39.48], [5.05, 5.65, 39.12], [4.12, 7.15, 37.39], [6.54, 7.42, 37.01], [4.32, 4.74, 35.39], [4.11, 7.12, 34.92], [5.9, 6.58, 33.15], [1.72, 6.83, 32.9], [6.23, 1.75, 43.71], [4.68, 10.41, 43.19], [6.39, 9.84, 41.58], [6.19, 1.76, 41.2], [1.33, 1.17, 39.48], [6.36, 9.84, 39.12], [5.43, 0.85, 37.38], [1.28, 1.14, 37.03], [5.6, 8.92, 35.31], [5.38, 0.82, 34.91], [0.47, 0.28, 33.08], [2.87, 0.57, 32.89]], "largest_force_eV_per_A": 0.027}, "notes_on_the_results": {"warnings": ["The joined cell has rearranged, moving an atom of Cu in Cu₂CdSiSe₄ by 2.0 Å, and another search could end elsewhere.", "The crystals have begun to react or mix, and the values include that. These atoms have lost at least half of their shortest bonds to their own crystal, and are bonded to the other: 2 Se of Cu₂CdSiSe₄ (from Cu to Mo) and 1 Cu of Cu₂CdSiSe₄ (from Se to P)."]}, "run_times": ["structure search with the learned potential PET-MAD and D3 (140 atoms): 249 s on 16 vCPUs (AMD EPYC).", "r²SCAN+rVV10 potentials and edges of a bulk crystal in our DFT code (16 atoms): 9 s on 16 vCPUs (AMD EPYC).", "HSE06 band edges of a bulk crystal in our DFT code (16 atoms): 16 s on 16 vCPUs (AMD EPYC).", "r²SCAN+rVV10 relaxation of a slab in our DFT code, 3 runs (60 to 140 atoms): 84 to 1,126 s each on 16 vCPUs (AMD EPYC).", "r²SCAN+rVV10 single point of a slab in our DFT code (140 atoms): 414 s on 60 vCPUs (Intel Xeon).", "r²SCAN+rVV10 single point of a slab in our DFT code, 2 runs (60 to 80 atoms): 44 to 381 s each on 16 vCPUs (AMD EPYC)."]}